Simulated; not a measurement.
{"formula": "Cs4EuBr6", "space_group": "R-3c", "property": "effective masses", "method": {"name": "r²SCAN+rVV10 without spin–orbit coupling or phonons, as the bare bands' conductivity masses, averaged over each edge's carriers at 300 K", "program": "The DFT code and BoltzTraP2 26.3.1", "known_error": "We have no test on magnets or on bands as narrow as its holes', whose masses depend strongly on the functional, and whose real carriers often hop as small polarons."}, "notes": ["A carrier's mass is the harmonic mean over directions.", "The distance to the next band is the least at one k-point, among the states within 0.1 eV of the edge.", "A density-of-states mass is that of one band with both spins which would hold as many carriers.", "Spin–orbit coupling on its heavy atoms can change the masses markedly.", "Spin–orbit coupling splits a degenerate valence top, and can make the holes' density-of-states mass lighter.", "The moments are held in their order, which a real crystal may have lost at 300 K. Another order, even of nearly the same energy, can halve or double a heavy mass.", "Values are capped at 50 mₑ. A heavier mass is only rough, and the interpolation's noise can make it far too light.", "r²SCAN+rVV10 puts europium's filled 4f states too high, so the holes here may be theirs where a real crystal's aren't.", "The remaining notes are on the crystal's structure and ground state.", "r²SCAN can make the volume of a compound of divalent Eu 5% too small.", "r²SCAN puts europium's filled 4f states too high, so the real gap may be much wider than r²SCAN's.", "r²SCAN+rVV10 can choose the wrong magnetic order, or give one to a crystal that really has none."], "caution": "Some of these results are doubtful; see the notes after them.", "values": {"electron_mass_mₑ": 0.39, "electron_masses_by_direction_mₑ": {"in the ab plane": 0.41, "along c": 0.37}, "electron_density_of_states_mass_mₑ": 0.26, "effective_density_of_conduction_states_at_300_K_per_cm3": 3.2e+18, "conduction_bottom_at": "Γ", "distance_to_the_next_conduction_band_of_its_spin_eV": 0.62, "distance_to_the_conduction_bottom_of_the_other_spin_eV": 0.06, "hole_mass_mₑ": "over 50", "hole_masses_by_direction_mₑ": {"in the ab plane": "over 50", "along c": "over 50"}, "hole_density_of_states_mass_mₑ": 41, "effective_density_of_valence_states_at_300_K_per_cm3": 6.6e+21, "valence_top_at": "Γ", "distance_to_the_next_valence_band_of_its_spin_eV": 0.0, "distance_to_the_valence_top_of_the_other_spin_eV": "over 3"}, "structure": {"cell": {"a": 13.605, "c": 17.289}, "sites": [["Cs", "6a", 0, 0, 0.25], ["Cs", "18e", 0.3735, 0, 0.25], ["Eu", "6b", 0, 0, 0], ["Br", "36f", 0.0279, 0.1925, 0.3989]], "relaxed_in": "r²SCAN+rVV10", "starting_structure": "a guess, made by putting other elements into another crystal's structure, and relaxing or resizing it with learned potentials"}, "ground_state": {"method": "r²SCAN+rVV10", "program": "dft", "energy_above_hull_meV_per_atom": 9, "magnetic_order": "ferromagnetic", "kind_of_order_is_decided_in_this_method": false}, "notes_on_the_results": {"notes": ["Holes, whose edge lies at Γ: 1600 mₑ in the ab plane and 840 along c, with a harmonic mean of 1200. Their density-of-states mass, that of one band with both spins which would hold as many carriers as all their valleys do, is 41.0 mₑ. Three bands of one spin meet at the edge, to within 5 meV. The other spin's edge lies about 3.74 eV lower.", "The gap of these bands, 1.15 eV, is well under HSE06's, 3.18, so their edges may be other states than the real ones, or have other shapes.", "A check of the slopes at some points suggests that the interpolation makes the holes about 10% too heavy.", "The remaining notes are on the crystal's structure and ground state.", "The magnetic order is undecided, since the lowest states are too close to rank with confidence. The spins lie 8.4 Å or more apart and hardly couple, so they would be paramagnetic at all but the lowest temperatures."]}, "run_times": {"this_property": ["r²SCAN+rVV10 single point with band energies, 7 runs (22 atoms, 4×4×4 k-mesh, spin-polarised): from 24 s (bands at 12 k-points) to 4.1 min (bands at 320 k-points) on 16 vCPUs (Intel Xeon), summing to 13 min.", "BoltzTraP2, band interpolation and Boltzmann transport (22 atoms, 16 bands, 131 irreducible k-points): 9 s on 4 vCPUs (AMD EPYC).", "Together these used 3.6 vCPU-hours."]}}